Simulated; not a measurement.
{"material": "Pnma YScO₃(100) on Pnnm InS(100)", "family": "junctions of semiconductors and insulators", "design": {"substrate": "InS", "film": "YScO3", "fit": 1}, "method": "One abrupt interface between two stoichiometric slabs in vacuum, at 0 K, with the film strained to the substrate. Each crystal was relaxed beforehand in r²SCAN+rVV10 in VASP. The learned potential PET-MAD ranked its faces and endings, and with D3 chose the arrangement, and but for a ferromagnet set the film's thinning and inner displacements and each slab's far face, which DFT holds as they are. r²SCAN+rVV10 in our DFT code (PAW, 480 eV, dipole correction) relaxed up to 6 Å on each side of the interface, and the same atoms of each slab alone, for up to three pairs of endings. The values are those of the pair with the highest work of separation less what its two cuts cost in the potential. Band edges are those of the unstrained bulk crystals in HSE06, plus any spin–orbit shift from r²SCAN in VASP, lined up by the atoms' potentials in each slab's middle, and followed to the interface along any field there.", "check_against_measurements": {"summary": "The valence offsets were compared with published measurements on 103 pairs, whatever face was measured, and the conduction offsets on 40, many of them derived from measured gaps. They were 0.91 and 0.93 eV off (root mean square). Half of the valence offsets were within 0.38 eV, but 19 missed by over 1 eV, and the worst by 3.9 eV. Sorted afterwards, those with a face that is said to be made neutral by a partly filled plane, or with a warning of a field, did no better than predicting no change, and those with a gap of over 6 eV were about 1.2 eV off. The work and the dipole are unchecked. About a fifth of the library was added after this comparison: most of its magnets, ordered alloys and semimetals, every crystal of over 24 atoms, and those with Pr, Nd or a noble gas.", "properties": {"valence offset": {"bar": "missed, with a mean error in a change of 0.92 eV, against a bar of 0.35 and 1.76 for predicting no change", "least_change_taken_as_resolved": "0.95 eV"}, "conduction offset": {"bar": "missed, with a mean error in a change of 0.70 eV, against a bar of 0.35 and 1.42 for predicting no change", "least_change_taken_as_resolved": "0.95 eV"}}}, "known_limit": "An outer plane is only partly filled on InS(100) (which keeps S of a plane of S₂). Such a face's bare levels may be far from a real surface's, and so may the line-up where the crystals hardly bond. The comparison with measurements didn't count these among its partly filled polar planes.", "warnings": ["Nothing tests whether the two crystals would react, or whether this interface could be grown. Other faces, endings or oxygen contents can give very different values."], "caution": "Some of these results are doubtful; see the notes after them.", "substrate": {"formula": "InS", "space_group": "Pnnm", "lattice_lengths_A": [4.488, 10.7, 3.954], "face": "(100)", "cells_in_the_ending": 1, "outer_planes_before_relaxing": "S, In at 1.6 Å, S at 2.2 Å, In at 2.7 Å", "hse06_gap_eV": 1.89, "spin_orbit_coupling_included": true, "bare_ionisation_energy_eV": 7.29, "bare_electron_affinity_eV": 5.41}, "film": {"formula": "YScO3", "space_group": "Pnma", "lattice_lengths_A": [5.715, 7.888, 5.417], "face": "(100)", "cells_in_the_ending": 1, "outer_planes_before_relaxing": "O₂, YO at 0.8 Å, Sc₂ at 1.1 Å, YO at 1.4 Å", "hse06_gap_eV": 6.3, "spin_orbit_coupling_included": true, "bare_ionisation_energy_eV": 7.08, "bare_electron_affinity_eV": 0.78}, "fit": "2 cells of YScO₃(100) on 2 of InS(100), with [010] along [001], in 84.6 Å² and 220 atoms; the film is strained by +0.3% and −1.2% in the plane and +0.4% along its normal", "values": {"valence_offset_eV": -1.06, "conduction_offset_eV": 3.36, "work_of_separation_J_per_m2": 0.57, "shortest_distance_across_A": 2.22, "interface_dipole_eV": -1.27, "alignment": "straddling (type I), with the lower conduction edge in InS and the higher valence edge in InS"}, "standard_errors": {}, "definitions": {"valence_offset_eV": "The film's valence edge less the substrate's.", "conduction_offset_eV": "The film's conduction edge less the substrate's.", "work_of_separation_J_per_m2": "The energy to part the interface into two relaxed slabs, with the film still strained.", "shortest_distance_across_A": "The shortest distance between an atom of the substrate and one of the film.", "interface_dipole_eV": "How far joining raises the film's levels against the substrate's, from where a common vacuum level puts them."}, "search": ["the learned potential PET-MAD, with D3's dispersion, relaxed 32 placings, and has a work of separation of 0.65 J/m² for this one", "InS ends, before relaxing and in one cell of its face, in S, In at 1.6 Å, S at 2.2 Å, In at 2.7 Å", "YScO₃ ends, before relaxing and in one cell of its face, in O₂, YO at 0.8 Å, Sc₂ at 1.1 Å, YO at 1.4 Å"], "other_endings": [], "bonding": "shortest distance across 2.22 Å (O–In, the film's atom first); contacts within 1.17 times their covalent radii and 0.7 Å of both atoms' shortest: O–In 3.5 per nm² at 2.22–2.39 Å, Sc–S 2.4 per nm² at 2.73–2.81 Å, Y–S 2.4 per nm² at 3.23–3.27 Å", "structure": {"cell_A": [[7.909, 0.0, 0.0], [0.0, 10.7, 0.0], [0.0, 0.0, 57.6]], "symbols": "S In S In In S S In In S S In In S S In In S S In In S S In In S S In In S S In In S S In In S In S S In S In In S S In In S S In In S S In In S S In In S S In In S S In In S S In In S S In In S In S O O Y O Sc Sc O Y O O O O Y O Sc Sc O Y O O O O Y O Sc Sc O Y O O O O Y O Sc Sc O Y O O O O Y O Sc Sc O Y O O O O Y O Sc Sc O Y O O O O Y O Sc Sc O Y O O O O Y O Sc Sc O Y O O O O Y O Sc Sc O Y O O O O Y O Sc Sc O Y O O O O Y O Sc Sc O Y O O O O Y O Sc Sc O Y O O O O Y O Sc Sc O Y O O O O Y O Sc Sc O Y O O", "substrate_atoms": 80, "positions_from_the_learned_potential_A": [[0.0, 6.6, 6.63], [1.98, 6.92, 7.96], [1.98, 9.19, 9.11], [1.97, 4.71, 9.83], [0.0, 9.35, 10.67], [7.9, 3.4, 10.83], [0.01, 6.92, 11.49], [7.91, 1.15, 11.97], [1.98, 6.64, 13.1], [1.98, 1.64, 13.53], [1.98, 9.06, 13.7], [1.98, 4.07, 14.17], [0.0, 9.42, 15.3], [0.0, 3.71, 15.77], [0.0, 6.99, 15.94], [0.0, 1.28, 16.42], [1.98, 6.62, 17.54], [1.98, 1.64, 18.02], [1.98, 9.06, 18.19], [1.98, 4.07, 18.66], [0.0, 9.42, 19.79], [0.0, 3.71, 20.26], [0.0, 6.99, 20.43], [0.0, 1.28, 20.91], [1.98, 6.62, 22.03], [1.98, 1.64, 22.5], [1.98, 9.06, 22.67], [1.98, 4.07, 23.15], [0.0, 9.42, 24.27], [0.0, 3.78, 24.71], [7.88, 7.19, 25.39], [0.01, 1.32, 25.26], [1.95, 6.41, 26.79], [1.95, 1.5, 26.91], [1.84, 7.58, 28.98], [2.02, 3.86, 27.75], [7.76, 8.97, 28.31], [0.09, 3.47, 29.42], [0.14, 0.92, 29.2], [2.05, 0.18, 30.59], [3.96, 6.6, 6.63], [5.94, 6.92, 7.96], [5.94, 9.19, 9.11], [5.93, 4.71, 9.83], [3.96, 9.35, 10.67], [3.95, 3.4, 10.83], [3.96, 6.92, 11.49], [3.95, 1.15, 11.97], [5.94, 6.64, 13.1], [5.93, 1.64, 13.53], [5.93, 9.06, 13.7], [5.93, 4.07, 14.17], [3.95, 9.42, 15.3], [3.95, 3.71, 15.77], [3.95, 6.99, 15.94], [3.95, 1.28, 16.42], [5.93, 6.62, 17.54], [5.93, 1.64, 18.02], [5.93, 9.06, 18.19], [5.93, 4.07, 18.66], [3.95, 9.42, 19.79], [3.95, 3.71, 20.26], [3.95, 6.99, 20.43], [3.95, 1.28, 20.91], [5.93, 6.62, 22.03], [5.93, 1.64, 22.5], [5.93, 9.06, 22.67], [5.93, 4.07, 23.15], [3.95, 9.42, 24.27], [3.95, 3.74, 24.73], [3.88, 7.11, 25.27], [3.98, 1.28, 25.36], [5.85, 6.37, 26.71], [5.99, 1.46, 26.91], [5.77, 7.59, 28.84], [6.04, 3.84, 27.74], [3.78, 9.54, 28.42], [4.03, 3.89, 29.24], [4.18, 1.95, 30.78], [6.0, 0.22, 30.46], [2.16, 4.47, 50.97], [6.39, 4.47, 50.97], [4.27, 3.84, 50.31], [0.32, 1.65, 50.51], [6.36, 0.93, 50.11], [2.19, 0.93, 50.11], [4.27, 5.96, 49.97], [0.32, 3.73, 49.94], [2.85, 2.65, 48.99], [5.7, 2.65, 48.99], [1.78, 5.44, 48.37], [6.77, 5.44, 48.37], [4.27, 1.24, 47.69], [0.32, 3.06, 47.67], [6.27, 3.73, 47.31], [2.28, 3.73, 47.31], [4.27, 4.43, 47.06], [0.32, 6.32, 46.91], [2.85, 2.12, 46.16], [5.71, 2.12, 46.16], [1.75, 4.78, 45.56], [6.78, 4.77, 45.55], [4.28, 3.65, 44.82], [0.32, 1.78, 44.77], [6.25, 1.09, 44.45], [2.3, 1.09, 44.45], [4.27, 5.75, 44.12], [0.31, 3.88, 44.07], [2.84, 2.76, 43.33], [5.72, 2.75, 43.34], [1.77, 5.43, 42.69], [6.8, 5.43, 42.69], [4.27, 1.2, 41.95], [0.32, 3.07, 41.9], [6.25, 3.76, 41.58], [2.3, 3.76, 41.58], [4.28, 4.45, 41.25], [0.33, 6.33, 41.2], [2.83, 2.1, 40.47], [5.71, 2.1, 40.47], [1.75, 4.78, 39.82], [6.78, 4.77, 39.81], [4.28, 3.65, 39.08], [0.32, 1.78, 39.03], [6.25, 1.09, 38.71], [2.3, 1.09, 38.71], [4.27, 5.75, 38.38], [0.31, 3.88, 38.33], [2.84, 2.76, 37.6], [5.72, 2.75, 37.6], [1.73, 5.39, 36.99], [6.81, 5.44, 36.96], [4.29, 1.18, 36.22], [0.33, 3.09, 36.16], [6.27, 3.8, 35.85], [2.3, 3.77, 35.88], [4.29, 4.47, 35.57], [0.39, 6.31, 35.43], [2.79, 2.08, 34.83], [5.76, 2.09, 34.82], [1.84, 4.74, 34.04], [6.86, 4.78, 34.06], [4.22, 3.81, 33.41], [0.29, 1.81, 33.28], [6.21, 1.26, 33.02], [2.3, 1.15, 33.09], [4.32, 5.84, 32.71], [0.4, 3.8, 32.64], [2.64, 2.95, 32.07], [5.78, 2.99, 32.06], [2.16, 9.82, 50.97], [6.39, 9.82, 50.97], [4.27, 9.19, 50.31], [0.32, 7.0, 50.51], [6.36, 6.28, 50.11], [2.19, 6.28, 50.11], [4.27, 0.61, 49.97], [0.32, 9.08, 49.94], [2.85, 8.0, 48.99], [5.7, 8.0, 48.99], [1.78, 0.09, 48.37], [6.77, 0.09, 48.37], [4.27, 6.59, 47.69], [0.32, 8.41, 47.67], [6.27, 9.08, 47.31], [2.28, 9.08, 47.31], [4.27, 9.78, 47.06], [0.32, 0.97, 46.91], [2.85, 7.47, 46.16], [5.71, 7.47, 46.16], [1.75, 10.13, 45.56], [6.78, 10.12, 45.55], [4.28, 9.0, 44.82], [0.32, 7.13, 44.77], [6.25, 6.44, 44.45], [2.3, 6.44, 44.45], [4.27, 0.4, 44.12], [0.31, 9.23, 44.07], [2.84, 8.11, 43.33], [5.72, 8.1, 43.34], [1.77, 0.08, 42.69], [6.8, 0.08, 42.69], [4.27, 6.55, 41.95], [0.32, 8.42, 41.9], [6.25, 9.11, 41.58], [2.3, 9.11, 41.58], [4.28, 9.8, 41.25], [0.33, 0.98, 41.2], [2.83, 7.45, 40.47], [5.71, 7.45, 40.47], [1.75, 10.13, 39.82], [6.78, 10.12, 39.81], [4.28, 9.0, 39.08], [0.32, 7.13, 39.03], [6.25, 6.44, 38.71], [2.3, 6.44, 38.71], [4.27, 0.4, 38.38], [0.31, 9.23, 38.33], [2.84, 8.11, 37.6], [5.72, 8.1, 37.6], [1.74, 0.05, 36.98], [6.76, 0.06, 36.96], [4.28, 6.58, 36.26], [0.29, 8.43, 36.12], [6.25, 9.12, 35.81], [2.29, 9.13, 35.79], [4.26, 9.77, 35.41], [0.28, 0.97, 35.49], [2.64, 7.28, 34.94], [5.75, 7.41, 34.76], [1.59, 10.24, 34.16], [6.76, 10.18, 34.03], [4.53, 9.21, 33.11], [0.4, 6.9, 33.11], [6.19, 6.53, 33.01], [2.49, 6.62, 33.07], [4.24, 0.65, 32.78], [0.39, 9.05, 32.61], [2.65, 8.41, 32.35], [6.22, 8.27, 32.11]], "relaxed_positions_A": [[0.0, 6.6, 6.63], [1.98, 6.92, 7.96], [1.98, 9.19, 9.11], [1.97, 4.71, 9.83], [0.0, 9.35, 10.67], [7.9, 3.4, 10.83], [0.01, 6.92, 11.49], [7.91, 1.15, 11.97], [1.98, 6.64, 13.1], [1.98, 1.64, 13.53], [1.98, 9.06, 13.7], [1.98, 4.07, 14.17], [0.0, 9.42, 15.3], [0.0, 3.71, 15.77], [0.0, 6.99, 15.94], [0.0, 1.28, 16.42], [1.98, 6.62, 17.54], [1.98, 1.64, 18.02], [1.98, 9.06, 18.19], [1.98, 4.07, 18.66], [0.0, 9.42, 19.79], [0.0, 3.71, 20.26], [0.0, 6.99, 20.43], [0.0, 1.28, 20.91], [1.98, 6.62, 22.03], [1.98, 1.64, 22.5], [1.98, 9.06, 22.67], [1.98, 4.07, 23.15], [0.0, 9.42, 24.27], [0.0, 3.75, 24.69], [7.91, 7.13, 25.25], [-0.0, 1.31, 25.31], [1.99, 6.44, 26.73], [1.95, 1.56, 26.93], [1.92, 7.64, 28.87], [2.01, 3.93, 27.77], [7.85, 9.09, 28.23], [0.08, 3.54, 29.43], [0.12, 1.01, 29.27], [2.03, 0.18, 30.6], [3.96, 6.6, 6.63], [5.94, 6.92, 7.96], [5.94, 9.19, 9.11], [5.93, 4.71, 9.83], [3.96, 9.35, 10.67], [3.95, 3.4, 10.83], [3.96, 6.92, 11.49], [3.95, 1.15, 11.97], [5.94, 6.64, 13.1], [5.93, 1.64, 13.53], [5.93, 9.06, 13.7], [5.93, 4.07, 14.17], [3.95, 9.42, 15.3], [3.95, 3.71, 15.77], [3.95, 6.99, 15.94], [3.95, 1.28, 16.42], [5.93, 6.62, 17.54], [5.93, 1.64, 18.02], [5.93, 9.06, 18.19], [5.93, 4.07, 18.66], [3.95, 9.42, 19.79], [3.95, 3.71, 20.26], [3.95, 6.99, 20.43], [3.95, 1.28, 20.91], [5.93, 6.62, 22.03], [5.93, 1.64, 22.5], [5.93, 9.06, 22.67], [5.93, 4.07, 23.15], [3.95, 9.42, 24.27], [3.96, 3.71, 24.72], [3.93, 7.08, 25.19], [3.97, 1.26, 25.41], [5.9, 6.43, 26.69], [5.98, 1.54, 26.94], [5.86, 7.69, 28.78], [6.01, 3.92, 27.78], [3.85, 9.61, 28.37], [4.01, 3.91, 29.29], [4.15, 1.96, 30.82], [5.98, 0.23, 30.46], [2.16, 4.48, 51.01], [6.38, 4.48, 51.01], [4.27, 3.85, 50.34], [0.31, 1.66, 50.55], [6.36, 0.94, 50.15], [2.18, 0.94, 50.15], [4.27, 5.96, 50.01], [0.31, 3.74, 49.97], [2.84, 2.66, 49.03], [5.69, 2.66, 49.03], [1.77, 5.44, 48.4], [6.76, 5.45, 48.4], [4.27, 1.25, 47.73], [0.31, 3.06, 47.71], [6.26, 3.74, 47.35], [2.27, 3.74, 47.35], [4.27, 4.44, 47.1], [0.31, 6.32, 46.95], [2.84, 2.12, 46.2], [5.7, 2.12, 46.2], [1.75, 4.78, 45.59], [6.77, 4.78, 45.59], [4.28, 3.66, 44.86], [0.31, 1.79, 44.81], [6.25, 1.1, 44.48], [2.29, 1.1, 44.48], [4.26, 5.76, 44.16], [0.31, 3.89, 44.1], [2.84, 2.76, 43.37], [5.72, 2.76, 43.37], [1.76, 5.44, 42.72], [6.79, 5.43, 42.73], [4.26, 1.21, 41.99], [0.31, 3.08, 41.94], [6.25, 3.77, 41.61], [2.29, 3.77, 41.61], [4.27, 4.46, 41.29], [0.32, 6.33, 41.24], [2.82, 2.11, 40.51], [5.7, 2.11, 40.5], [1.75, 4.78, 39.85], [6.77, 4.78, 39.85], [4.28, 3.66, 39.12], [0.31, 1.79, 39.07], [6.25, 1.1, 38.74], [2.29, 1.1, 38.74], [4.26, 5.76, 38.42], [0.31, 3.89, 38.36], [2.84, 2.76, 37.63], [5.72, 2.76, 37.63], [1.73, 5.4, 37.03], [6.8, 5.45, 36.99], [4.28, 1.18, 36.27], [0.32, 3.1, 36.19], [6.26, 3.8, 35.88], [2.29, 3.77, 35.92], [4.28, 4.48, 35.61], [0.38, 6.32, 35.47], [2.79, 2.08, 34.86], [5.75, 2.1, 34.84], [1.85, 4.74, 34.07], [6.85, 4.77, 34.08], [4.2, 3.8, 33.46], [0.28, 1.81, 33.3], [6.2, 1.26, 33.06], [2.29, 1.15, 33.14], [4.3, 5.84, 32.75], [0.42, 3.81, 32.68], [2.62, 2.94, 32.11], [5.72, 2.97, 32.08], [2.16, 9.83, 51.01], [6.38, 9.83, 51.01], [4.27, 9.2, 50.34], [0.31, 7.01, 50.55], [6.36, 6.29, 50.15], [2.18, 6.29, 50.15], [4.27, 0.61, 50.01], [0.31, 9.09, 49.97], [2.84, 8.01, 49.03], [5.69, 8.01, 49.03], [1.77, 0.09, 48.4], [6.76, 0.1, 48.4], [4.27, 6.6, 47.73], [0.31, 8.41, 47.71], [6.26, 9.09, 47.35], [2.27, 9.09, 47.35], [4.27, 9.79, 47.1], [0.31, 0.97, 46.95], [2.84, 7.47, 46.2], [5.7, 7.47, 46.2], [1.75, 10.13, 45.59], [6.77, 10.13, 45.59], [4.28, 9.01, 44.86], [0.31, 7.14, 44.81], [6.25, 6.45, 44.48], [2.29, 6.45, 44.48], [4.26, 0.41, 44.16], [0.31, 9.24, 44.1], [2.84, 8.11, 43.37], [5.72, 8.11, 43.37], [1.76, 0.09, 42.72], [6.79, 0.08, 42.73], [4.26, 6.56, 41.99], [0.31, 8.43, 41.94], [6.25, 9.12, 41.61], [2.29, 9.12, 41.61], [4.27, 9.81, 41.29], [0.32, 0.98, 41.24], [2.82, 7.46, 40.51], [5.7, 7.46, 40.5], [1.75, 10.13, 39.85], [6.77, 10.13, 39.85], [4.28, 9.01, 39.12], [0.31, 7.14, 39.07], [6.25, 6.45, 38.74], [2.29, 6.45, 38.74], [4.26, 0.41, 38.42], [0.31, 9.24, 38.36], [2.84, 8.11, 37.63], [5.72, 8.11, 37.63], [1.73, 0.06, 37.02], [6.73, 0.07, 36.98], [4.27, 6.58, 36.3], [0.29, 8.44, 36.14], [6.24, 9.12, 35.84], [2.28, 9.14, 35.83], [4.25, 9.77, 35.45], [0.27, 0.98, 35.53], [2.63, 7.29, 34.98], [5.74, 7.42, 34.78], [1.57, 10.25, 34.21], [6.74, 10.19, 34.06], [4.52, 9.19, 33.17], [0.4, 6.87, 33.13], [6.18, 6.52, 33.04], [2.48, 6.61, 33.1], [4.23, 0.63, 32.8], [0.37, 9.04, 32.66], [2.62, 8.42, 32.39], [6.22, 8.27, 32.15]], "largest_force_eV_per_A": 0.032}, "notes_on_the_results": {"warnings": ["The interface has rearranged, moving an atom of S in InS by 2.2 Å. The work includes that, and another search could end elsewhere."]}, "run_times": ["structure search with the learned potential PET-MAD and D3 (220 atoms): 558 s on 16 vCPUs (AMD EPYC).", "r²SCAN+rVV10 potentials and edges of a bulk crystal in our DFT code, 2 runs (8 to 20 atoms): 10 to 13 s each on 16 vCPUs (AMD EPYC, Intel Xeon).", "HSE06 band edges of a bulk crystal in our DFT code (8 atoms): 8 s on 16 vCPUs (AMD EPYC).", "HSE06 band edges of a bulk crystal in our DFT code (20 atoms): 14 s on 60 vCPUs (AMD EPYC).", "r²SCAN+rVV10 relaxation of a slab in our DFT code, 3 runs (80 to 220 atoms): 62 to 577 s each on 16 vCPUs (AMD EPYC, Intel Xeon).", "r²SCAN+rVV10 single point of a slab in our DFT code, 3 runs (80 to 220 atoms): 50 to 336 s each on 16 vCPUs (AMD EPYC)."]}